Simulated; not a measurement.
{"series": "Adsorption of compounds of Ta on Ru(0001), with a quarter layer of O in hcp hollows (2×2)", "what_changes": "the ligands", "about": "These values are gathered from the members' own records, and the series may have further members that aren't given here. A pair of members is compared in the methods that have both. The methods disagree on it if two put it in opposite orders, each by more than any stated margin, and it's otherwise too close to tell if one is within that margin. Signs are counted likewise. A percentage is null where the mean size is within the margin. Agreement between methods doesn't show that they're right.", "quantities": [{"quantity": "adsorption energy, in eV", "methods_and_checks": ["Plane-wave PAW DFT, with one adsorbate in a periodic slab's cell. A learned potential proposed the poses, r²SCAN+rVV10 relaxed the best, and the other functionals took its lowest structure, which they relaxed again on metals and left as it was elsewhere, so another form may be lower in them. Each value is for the lowest structure found in which the adsorbate stays whole, counted from the clean slab and the free adsorbate, and is negative for binding. A member that reacted in every start, or in effect in its lowest structure, is missing. Reactions weren't searched for and no barrier was calculated, so a member with no remark on a lower product may be only metastable too. Members can also differ in their cell, as each one's coverage shows, and unlike surfaces in their slab's thickness and in how fully they're ended."], "members": [{"member": "TaF5", "note": "1.0 per nm²; Ta bonded to the surface's O at 2.09 Å; counted from the monomer, though its vapour can be largely dimers; its class is unchecked against measurements", "r²SCAN+rVV10": -1.67, "rev-vdW-DF2": -1.24, "vdW-DF2": -1.27}, {"member": "TaCl5", "note": "1.0 per nm²; Ta bonded to the surface's O at 2.01 Å; its class is unchecked against measurements", "r²SCAN+rVV10": -3.1, "rev-vdW-DF2": -2.67, "vdW-DF2": -1.66}, {"member": "Ta(NMe2)5", "note": "1.0 per nm²; H bonded to the surface's Ru at 1.94 Å; its class is unchecked against measurements", "r²SCAN+rVV10": -2.07, "rev-vdW-DF2": -1.68, "vdW-DF2": -1.32}, {"member": "Ta(NtBu)(NEt2)3", "note": "0.6 per nm²; Ta bonded to the surface's O at 2.37 Å; its class is unchecked against measurements", "r²SCAN+rVV10": -2.5, "rev-vdW-DF2": -1.96, "vdW-DF2": -1.45}], "agreement": {"margin": 0.05, "all methods": {"on_each_member's_sign": {"agree": 4, "disagree": 0}, "on_each_pair's_order": {"agree": 5, "disagree": 0, "too_close_to_tell": 1}}, "rev-vdW-DF2 against r²SCAN+rVV10": {"on_each_member's_sign": {"agree": 4, "disagree": 0}, "on_each_pair's_order": {"agree": 6, "disagree": 0}, "mean_difference": 0.448, "mean_absolute_difference_as_percent_of_the_mean_size": 19.2, "mean_absolute_difference_in_changes_between_members_as_percent_of_their_mean_size": 9.5}, "vdW-DF2 against r²SCAN+rVV10": {"on_each_member's_sign": {"agree": 4, "disagree": 0}, "on_each_pair's_order": {"agree": 5, "disagree": 0, "too_close_to_tell": 1}, "mean_difference": 0.91, "mean_absolute_difference_as_percent_of_the_mean_size": 39.0, "mean_absolute_difference_in_changes_between_members_as_percent_of_their_mean_size": 72.5}}}]}